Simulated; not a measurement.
{"formula": "La2Al3Sn3", "space_group": "Pmmm", "property": "orbital make-up of the electronic states", "method": {"name": "r²SCAN, with Löwdin's projections of the states", "program": "our DFT code", "known_error": "In our tests on 61 crystals, our DFT code and VASP agreed within 0.05 eV on a centre and 1 point on a share nine times in ten, but another choice of orbitals often changes a share by 10 to 60% of itself, and typically moves a centre by 0.1 eV, or by 0.3 for an early metal's d and 0.7 for a metal's p."}, "notes": ["Our DFT code projects the states on free atoms' orbitals, made orthogonal by Löwdin's method, and our own script averages over energy, so counts and shares are approximate.", "A shell's centre is the mean energy of the middle 80% of its filled states, over all its element's atoms, and its marks are the means around their 10% and 90% points. Its count includes its share of the bonds, so a formally empty shell has one too.", "Energies are from the Fermi level, and states are counted down to −12 eV, or −17 for La 5d, Al 3p, Sn 5s and Sn 5p. A shell may have gaps between its marks, so its centre is a mean and needn't be a level. Weight in a distant band can pull a mark far out, and the centre too.", "Densities of states are of both spins, and are converged to about 5%, except beside narrow peaks and in dips. Those at the Fermi level are averaged over about 0.1 eV, so beside a steep edge they take in its tail.", "The rest of the states lies in shells that aren't named, such as most elements' outer s, or in no orbital, as between the atoms. Most metals' empty p shells aren't projected on, so their neighbours' counts and shares take in part of that weight.", "The d shell of La is wide enough to take in part of the neighbours' states, so its weight in the filled states and at the Fermi level can be too high.", "The f shell of La is empty in the free atom, so its count is mixed in from other states, and its weight in the filled states and at the Fermi level depends much on the projection.", "These states are calculated without spin–orbit coupling, which would split Sn 5p."], "structure": {"cell": {"a": 4.569, "b": 4.586, "c": 9.52}, "sites": [["La", "2q", 0, 0, 0.2478], ["Al", "1b", 0.5, 0, 0], ["Al", "2t", 0.5, 0.5, 0.2181], ["Sn", "1d", 0.5, 0, 0.5], ["Sn", "1e", 0, 0.5, 0], ["Sn", "1g", 0, 0.5, 0.5]], "relaxed_in": "r²SCAN", "starting_structure": "a guess, made by putting other elements into another crystal's structure, and relaxing or resizing it with learned potentials"}, "values": {"filled_shells": {"La 5d": {"electrons_per_atom": 2.6, "centre_eV": -2.5, "lower_mark_eV": -6.4, "upper_mark_eV": -0.5}, "La 4f": {"electrons_per_atom": 0.2, "centre_eV": -1.14, "lower_mark_eV": -4.0, "upper_mark_eV": -0.1}, "Al 3p": {"electrons_per_atom": 1.8, "centre_eV": -2.95, "lower_mark_eV": -8.7, "upper_mark_eV": -0.6}, "Sn 5s": {"electrons_per_atom": 1.4, "centre_eV": -7.12, "lower_mark_eV": -9.1, "upper_mark_eV": -3.0}, "Sn 5p": {"electrons_per_atom": 2.5, "centre_eV": -2.72, "lower_mark_eV": -6.7, "upper_mark_eV": -0.6}}, "states_at_the_fermi_level_per_eV_per_atom": 0.56, "mean_states_per_eV_per_atom_in_ranges_from_the_fermi_level": {"−1.5 to 0 eV": 0.5, "−0.3 to 0 eV": 0.57, "0 to 0.3 eV": 0.47, "0 to 1.5 eV": 0.54}, "shares_at_the_fermi_level_percent": {"Sn 5p": 29, "Al 3p": 23, "La 5d": 22, "La 4f": 7, "Sn 5s": 5, "the rest": 13}, "states_at_the_fermi_level_per_eV_per_atom_of_its_element": {"La 5d": 0.5, "La 4f": 0.16, "Al 3p": 0.34, "Sn 5s": 0.08, "Sn 5p": 0.44}}, "ground_state": {"method": "r²SCAN", "program": "our DFT code", "energy_above_hull_meV_per_atom": 109, "magnetic_order": "none"}, "notes_on_the_results": {"notes": ["Within 1.5 eV of the Fermi level the density of states, per eV and atom and averaged over about 0.1 eV, is highest (0.74) at +1.40 eV. Within 1.5 eV of the Fermi level it is lowest (0.34) at +0.45 eV."]}, "run_times": {"this_property": ["Our DFT code, r²SCAN single point with density of states (8 atoms, 256 k-points, 1,470-point k-mesh for the density of states): 22 s on 16 vCPUs (AMD EPYC)."]}}